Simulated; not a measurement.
{"formula": "YBe3P3", "space_group": "R-3", "property": "effective masses", "method": {"name": "r²SCAN without spin–orbit coupling or phonons, as the bare bands' conductivity masses, averaged over each edge's carriers at 300 K", "program": "The DFT code and BoltzTraP2 26.3.1", "known_error": "In our tests against HSE06 with spin–orbit coupling, r²SCAN's mean masses were 8% off for the electrons of 12 semiconductors and 13% off for the holes of nine, which were mostly too light."}, "notes": ["A carrier's mass is the harmonic mean over directions.", "The distance to the next band is the least at one k-point, among the states within 0.1 eV of the edge.", "Spin–orbit coupling splits a degenerate valence top, and can make the holes' density-of-states mass lighter.", "Coordinates of k are in the reciprocal axes of the conventional cell."], "caution": "The crystal's structure or ground state is in some doubt; see the notes after the results.", "structure": {"cell": {"a": 6.394, "c": 19.308}, "sites": [["Y", "6c", 0, 0, 0.1663], ["Be", "18f", 0.0018, 0.3361, 0.7084], ["P", "18f", 0.0008, 0.6692, 0.4075]], "relaxed_in": "r²SCAN", "starting_structure": "a guess, made by putting other elements into another crystal's structure, and relaxing or resizing it with learned potentials"}, "values": {"electron_mass_mₑ": 0.46, "electron_masses_by_direction_mₑ": {"in the ab plane": 0.36, "along c": 1.1}, "electron_density_of_states_mass_mₑ": 1.8, "effective_density_of_conduction_states_at_300_K_per_cm3": 5.9e+19, "conduction_bottom_at": "zone-boundary point k = (0.5, 0, 0.5)", "distance_to_the_next_conduction_band_eV": 0.46, "hole_mass_mₑ": 0.34, "hole_masses_by_direction_mₑ": {"in the ab plane": 0.29, "along c": 0.54}, "hole_density_of_states_mass_mₑ": 0.61, "effective_density_of_valence_states_at_300_K_per_cm3": 1.2e+19, "valence_top_at": "Γ", "distance_to_the_next_valence_band_eV": 0.0}, "ground_state": {"method": "r²SCAN", "program": "dft", "energy_above_hull_meV_per_atom": 0, "magnetic_order": "none"}, "notes_on_the_results": {"notes": ["Two bands meet at the valence top, to within 5 meV.", "The remaining notes are on the crystal's structure and ground state.", "Learned potentials relaxed some other structures of this formula and put them higher, and DFT didn't calculate them, so one may still be lower.", "At its size, the gap in r²SCAN is typically 20 to 40% too narrow, by our tests, and can be under half the real one."]}, "run_times": {"this_property": ["r²SCAN single point with band energies (14 atoms, 100 k-points, bands at 43 k-points): 10 s on 4 vCPUs (AMD EPYC).", "r²SCAN single point with band energies, 5 runs (14 atoms, 100 k-points): from 6 s (bands at 320 k-points) to 9 s (bands at 268 k-points) on 16 vCPUs, summing to 38 s.", "BoltzTraP2, band interpolation and Boltzmann transport (14 atoms, 5 bands, 814 irreducible k-points): 30 s on 4 vCPUs (AMD EPYC).", "Together these used 13 vCPU-minutes."]}}